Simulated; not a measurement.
{"material": "I4/mmm Bi₂O₂Se(103) on R-3m NaInSe₂(10-14)", "family": "junctions of semiconductors and insulators", "design": {"substrate": "NaInSe2", "film": "Bi2O2Se", "fit": 1}, "method": "One abrupt interface between two stoichiometric slabs in vacuum, at 0 K, with the film strained to the substrate. Indices are on the axes of each space group's standard setting. Each crystal was relaxed beforehand in r²SCAN+rVV10 in VASP. The learned potential PET-MAD ranked its faces and endings, and with D3 chose the arrangement, and but for magnetic metals and some other magnets set the film's thinning and inner displacements and each slab's far face, which DFT holds as they are. r²SCAN+rVV10 in our DFT code (PAW, 480 eV, dipole correction) relaxed up to 6 Å on each side of the interface, and the same atoms of each slab alone, for up to three pairs of endings. The values are those of the pair with the highest work of separation less the cost of its two cuts, which is the potential's less what the bare slabs gain in DFT. Band edges are those of the unstrained bulk crystals in HSE06, plus any spin–orbit shift, lined up by the atoms' potentials in each slab's middle, and followed to the interface along any field there. The spin–orbit shifts of Bi₂O₂Se are HSE06's own, on that build. They're how far the whole zone's edges move, against the mean potential, when the coupling is turned on. The spin–orbit shifts of NaInSe₂ are from r²SCAN in VASP.", "check_against_measurements": {"summary": "The valence offsets were compared with published measurements on 103 pairs, whatever face was measured, and the conduction offsets on 40, many of them derived from measured gaps. They were 0.91 and 0.93 eV off (root mean square). Half of the valence offsets were within 0.38 eV, but 19 missed by over 1 eV, and the worst by 3.9 eV. Sorted afterwards, those with a face that is said to be made neutral by a partly filled plane, or with a warning of a field, did no better than predicting no change, and those with a gap of over 6 eV were about 1.2 eV off. The work and the dipole are unchecked. About a fifth of the library was added after this comparison: most of its magnets, ordered alloys and semimetals, every crystal of over 24 atoms, and those with Pr, Nd or a noble gas.", "properties": {"valence offset": {"bar": "missed, with a mean error in a change of 0.92 eV, against a bar of 0.35 and 1.76 for predicting no change", "least_change_taken_as_resolved": "0.95 eV"}, "conduction offset": {"bar": "missed, with a mean error in a change of 0.70 eV, against a bar of 0.35 and 1.42 for predicting no change", "least_change_taken_as_resolved": "0.95 eV"}}}, "known_limit": "Our DFT code often warns that a k-mesh, which is shifted off Γ, lacks the crystal's symmetry. For 107 bulk crystals with that warning, the HSE06 gaps were within 0.1 eV of VASP's. Its effect on the slabs is untested.", "warnings": ["Nothing tests how far the two crystals would react in time, or whether this interface could be grown. Other faces, endings or oxygen contents can give very different values."], "caution": "Some of these results are doubtful; see the notes after them.", "substrate": {"formula": "NaInSe2", "space_group": "R-3m", "lattice_lengths_A": [3.979, 3.979, 20.692], "face": "(10-14)", "cells_in_the_ending": 1, "outer_planes_before_relaxing": "NaInSe₂, NaInSe₂ at 3.0 Å", "on_the_relaxed_bare_face": "each element's outermost atom lies at a depth of 0.0 Å for Se, 0.2 Å for Na and 0.5 Å for In", "hse06_gap_eV": 1.78, "r2scan_rvv10_gap_without_spin_orbit_coupling_eV": 1.46, "spin_orbit_coupling_included": true, "bare_ionisation_energy_eV": 5.6, "bare_electron_affinity_eV": 3.82}, "film": {"formula": "Bi2O2Se", "space_group": "I4/mmm", "lattice_lengths_A": [3.884, 3.884, 12.224], "face": "(103)", "cells_in_the_ending": 1, "outer_planes_before_relaxing": "O, BiSe at 0.6 Å, Bi at 0.9 Å, O at 1.4 Å", "on_the_relaxed_bare_face": "each element's outermost atom lies at a depth of 0.0 Å for O, 0.6 Å for Bi and 0.9 Å for Se", "note": "The lattice lengths are the unstrained crystal's, and the bare levels the strained film's.", "hse06_gap_eV": 0.86, "r2scan_rvv10_gap_without_spin_orbit_coupling_eV": 0.85, "spin_orbit_coupling_included": true, "bare_ionisation_energy_eV": 5.49, "bare_electron_affinity_eV": 4.63}, "fit": "2 cells of Bi₂O₂Se(103) on 2 of NaInSe₂(10-14), with [010] along [1-210], in 66.0 Å² and 144 atoms; the film is strained by +2.5% and −1.8% in the plane and +0.5% along its normal", "values": {"valence_offset_eV": 0.13, "conduction_offset_eV": -0.8, "work_of_separation_J_per_m2": 0.82, "shortest_distance_across_A": 2.23, "interface_dipole_eV": 0.01, "alignment": "between types I and II, as the two valence edges are nearly level"}, "standard_errors": {}, "definitions": {"valence_offset_eV": "The film's valence edge less the substrate's.", "conduction_offset_eV": "The film's conduction edge less the substrate's.", "work_of_separation_J_per_m2": "The energy to part the interface into two relaxed slabs, with the film still strained.", "shortest_distance_across_A": "The shortest distance between an atom of the substrate and one of the film.", "interface_dipole_eV": "How far joining raises the film's levels against the substrate's, from where a common vacuum level puts them."}, "search": ["the learned potential PET-MAD, with D3's dispersion, relaxed 32 placings, and has a work of separation of 0.83 J/m² for this one", "NaInSe₂ ends, before relaxing and in one cell of its face, in NaInSe₂, NaInSe₂ at 3.0 Å", "Bi₂O₂Se ends, before relaxing and in one cell of its face, in O, BiSe at 0.6 Å, Bi at 0.9 Å, O at 1.4 Å"], "other_endings": [], "bonding": "shortest distance across 2.23 Å (O–In, the film's atom first); contacts within 1.17 times their covalent radii and 0.7 Å of both atoms' shortest: O–In 3.0 per nm² at 2.23 Å, Se–Na 3.0 per nm² at 2.99 Å, Bi–Se 3.0 per nm² at 3.00 Å, Bi–Na 3.0 per nm² at 3.66–3.67 Å", "structure": {"cell_A": [[3.979, 0.0, 0.0], [0.0, 16.576, 0.0], [0.0, 0.0, 57.6]], "symbols": "Se Na In Se Se Na In Se Se Na In Se Se Na In Se Se Na In Se Se Na In Se Se Na In Se Se Na In Se Se Na In Se Se Na In Se Se Na In Se Se Na In Se Se Na In Se Se Na In Se Se Na In Se Se Na In Se O Bi Se Bi O O Bi Se Bi O O Bi Se Bi O O Bi Se Bi O O Bi Se Bi O O Bi Se Bi O O Bi Se Bi O O Bi Se Bi O O Bi Se Bi O O Bi Se Bi O O Bi Se Bi O O Bi Se Bi O O Bi Se Bi O O Bi Se Bi O O Bi Se Bi O O Bi Se Bi O", "substrate_atoms": 64, "positions_from_the_learned_potential_A": [[0.01, 5.41, 7.02], [2.0, 3.14, 7.23], [1.99, 7.16, 7.52], [3.98, 0.83, 7.35], [1.99, 7.31, 10.17], [0.0, 5.08, 10.05], [0.0, 0.97, 10.11], [1.99, 2.87, 10.21], [0.0, 0.95, 12.9], [1.99, 7.02, 13.0], [1.99, 2.88, 13.0], [3.98, 4.8, 13.09], [1.99, 2.87, 15.77], [0.0, 0.64, 15.86], [0.0, 4.79, 15.86], [1.99, 6.71, 15.96], [0.0, 4.78, 18.63], [1.99, 2.56, 18.73], [1.99, 6.7, 18.73], [3.98, 0.34, 18.83], [1.99, 6.69, 21.5], [0.0, 4.47, 21.6], [0.0, 0.32, 21.6], [1.99, 2.25, 21.7], [0.03, 0.34, 24.4], [2.06, 6.4, 24.43], [2.08, 2.25, 24.45], [0.16, 4.18, 24.51], [2.25, 2.36, 27.24], [3.68, 16.52, 27.45], [0.37, 4.31, 27.22], [2.41, 6.15, 27.38], [0.01, 13.7, 7.02], [2.0, 11.42, 7.23], [1.99, 15.44, 7.52], [3.98, 9.11, 7.35], [1.99, 15.6, 10.17], [0.0, 13.37, 10.05], [0.0, 9.25, 10.11], [1.99, 11.15, 10.21], [0.0, 9.24, 12.9], [1.99, 15.31, 13.0], [1.99, 11.17, 13.0], [3.98, 13.09, 13.09], [1.99, 11.15, 15.77], [0.0, 8.93, 15.86], [0.0, 13.08, 15.86], [1.99, 15.0, 15.96], [0.0, 13.06, 18.63], [1.99, 10.84, 18.73], [1.99, 14.99, 18.73], [3.98, 8.62, 18.83], [1.99, 14.97, 21.5], [-0.0, 12.75, 21.6], [-0.0, 8.61, 21.6], [1.99, 10.53, 21.7], [3.95, 8.63, 24.4], [1.92, 14.69, 24.43], [1.9, 10.54, 24.45], [3.82, 12.46, 24.51], [1.72, 10.65, 27.24], [0.29, 8.24, 27.45], [3.61, 12.59, 27.22], [1.56, 14.43, 27.38], [2.87, 1.43, 50.58], [2.87, 3.58, 50.02], [0.98, 6.1, 49.73], [0.56, 0.49, 49.72], [0.91, 2.73, 49.22], [2.95, 3.91, 47.82], [2.95, 6.16, 47.37], [3.11, 0.51, 47.19], [0.93, 3.06, 46.93], [0.98, 5.26, 46.41], [2.98, 6.57, 45.02], [1.0, 0.52, 44.45], [2.98, 3.11, 44.32], [1.0, 5.64, 44.19], [1.0, 7.91, 43.62], [0.99, 0.91, 42.19], [1.0, 3.15, 41.62], [2.98, 5.74, 41.49], [2.99, 16.56, 41.36], [2.98, 2.26, 40.8], [0.99, 3.54, 39.37], [1.0, 5.78, 38.8], [0.99, 0.09, 38.67], [2.99, 2.61, 38.54], [2.98, 4.89, 37.97], [0.99, 6.17, 36.54], [2.99, 0.13, 35.97], [0.99, 2.72, 35.85], [2.99, 5.25, 35.71], [2.98, 7.52, 35.15], [2.92, 0.51, 33.75], [2.81, 2.77, 33.19], [0.97, 5.3, 32.96], [3.13, 7.88, 32.86], [0.86, 1.86, 32.39], [2.76, 3.09, 30.93], [2.42, 5.4, 30.26], [1.01, 8.01, 30.36], [0.82, 2.16, 30.17], [0.65, 4.37, 29.43], [0.88, 9.72, 50.58], [0.88, 11.87, 50.02], [2.97, 14.39, 49.73], [2.55, 8.78, 49.72], [2.9, 11.02, 49.22], [0.96, 12.2, 47.82], [0.96, 14.45, 47.37], [1.12, 8.8, 47.19], [2.92, 11.34, 46.93], [2.97, 13.54, 46.41], [0.99, 14.86, 45.02], [2.99, 8.81, 44.45], [0.99, 11.4, 44.32], [2.99, 13.93, 44.19], [2.98, 16.2, 43.62], [2.98, 9.2, 42.19], [2.99, 11.44, 41.62], [0.99, 14.03, 41.49], [1.0, 8.27, 41.36], [1.0, 10.54, 40.8], [2.98, 11.83, 39.37], [2.99, 14.07, 38.8], [2.98, 8.37, 38.67], [1.0, 10.9, 38.54], [1.0, 13.18, 37.97], [2.98, 14.46, 36.54], [1.0, 8.42, 35.97], [2.98, 11.0, 35.85], [1.0, 13.53, 35.71], [1.0, 15.81, 35.15], [1.05, 8.8, 33.75], [1.17, 11.05, 33.19], [3.01, 13.59, 32.96], [0.85, 16.17, 32.86], [3.12, 10.15, 32.38], [1.22, 11.38, 30.93], [1.56, 13.69, 30.26], [2.97, 16.29, 30.36], [3.16, 10.45, 30.17], [3.33, 12.66, 29.43]], "relaxed_positions_A": [[0.01, 5.41, 7.02], [2.0, 3.14, 7.23], [1.99, 7.16, 7.52], [3.98, 0.83, 7.35], [1.99, 7.31, 10.17], [0.0, 5.08, 10.05], [0.0, 0.97, 10.11], [1.99, 2.87, 10.21], [0.0, 0.95, 12.9], [1.99, 7.02, 13.0], [1.99, 2.88, 13.0], [3.98, 4.8, 13.09], [1.99, 2.87, 15.77], [0.0, 0.64, 15.86], [0.0, 4.79, 15.86], [1.99, 6.71, 15.96], [0.0, 4.78, 18.63], [1.99, 2.56, 18.73], [1.99, 6.7, 18.73], [3.98, 0.34, 18.83], [1.99, 6.69, 21.5], [0.0, 4.47, 21.6], [0.0, 0.32, 21.6], [1.99, 2.25, 21.7], [0.03, 0.34, 24.39], [2.06, 6.4, 24.45], [2.09, 2.24, 24.47], [0.17, 4.17, 24.5], [2.26, 2.35, 27.25], [3.68, 16.51, 27.49], [0.37, 4.3, 27.23], [2.41, 6.13, 27.37], [0.01, 13.7, 7.02], [2.0, 11.42, 7.23], [1.99, 15.44, 7.52], [3.98, 9.11, 7.35], [1.99, 15.6, 10.17], [0.0, 13.37, 10.05], [0.0, 9.25, 10.11], [1.99, 11.15, 10.21], [0.0, 9.24, 12.9], [1.99, 15.31, 13.0], [1.99, 11.17, 13.0], [3.98, 13.09, 13.09], [1.99, 11.15, 15.77], [0.0, 8.93, 15.86], [0.0, 13.08, 15.86], [1.99, 15.0, 15.96], [0.0, 13.06, 18.63], [1.99, 10.84, 18.73], [1.99, 14.99, 18.73], [3.98, 8.62, 18.83], [1.99, 14.97, 21.5], [0.0, 12.75, 21.6], [0.0, 8.61, 21.6], [1.99, 10.53, 21.7], [3.95, 8.62, 24.39], [1.92, 14.69, 24.45], [1.89, 10.53, 24.47], [3.81, 12.45, 24.5], [1.72, 10.64, 27.25], [0.29, 8.22, 27.49], [3.61, 12.59, 27.23], [1.57, 14.42, 27.37], [2.87, 1.44, 50.61], [2.87, 3.58, 50.05], [0.98, 6.1, 49.76], [0.55, 0.49, 49.75], [0.91, 2.73, 49.25], [2.94, 3.91, 47.85], [2.95, 6.17, 47.4], [3.11, 0.51, 47.22], [0.93, 3.06, 46.96], [0.98, 5.26, 46.44], [2.98, 6.57, 45.05], [1.0, 0.53, 44.48], [2.98, 3.11, 44.35], [1.0, 5.64, 44.22], [0.99, 7.92, 43.65], [0.99, 0.91, 42.22], [1.0, 3.16, 41.65], [2.98, 5.75, 41.53], [2.99, 16.56, 41.39], [2.98, 2.26, 40.83], [0.99, 3.54, 39.4], [1.0, 5.79, 38.83], [0.99, 0.09, 38.7], [2.99, 2.62, 38.57], [2.98, 4.89, 38.0], [0.99, 6.17, 36.57], [2.99, 0.13, 36.01], [0.99, 2.72, 35.88], [2.99, 5.25, 35.74], [2.98, 7.52, 35.18], [2.92, 0.51, 33.77], [2.8, 2.76, 33.19], [0.98, 5.3, 32.95], [3.13, 7.88, 32.9], [0.86, 1.86, 32.39], [2.75, 3.09, 30.94], [2.41, 5.38, 30.28], [1.04, 8.03, 30.38], [0.82, 2.15, 30.18], [0.65, 4.37, 29.44], [0.88, 9.72, 50.61], [0.88, 11.87, 50.05], [2.97, 14.39, 49.76], [2.54, 8.78, 49.75], [2.9, 11.02, 49.25], [0.95, 12.2, 47.85], [0.96, 14.45, 47.4], [1.12, 8.8, 47.22], [2.92, 11.35, 46.96], [2.97, 13.55, 46.44], [0.99, 14.86, 45.05], [2.99, 8.81, 44.48], [0.99, 11.4, 44.35], [2.99, 13.93, 44.22], [2.98, 16.2, 43.65], [2.98, 9.2, 42.22], [2.99, 11.44, 41.65], [0.99, 14.03, 41.53], [1.0, 8.27, 41.39], [0.99, 10.55, 40.83], [2.98, 11.83, 39.4], [2.99, 14.07, 38.83], [2.98, 8.38, 38.7], [1.0, 10.9, 38.57], [0.99, 13.18, 38.0], [2.98, 14.46, 36.57], [1.0, 8.42, 36.01], [2.98, 11.01, 35.88], [1.0, 13.53, 35.74], [0.99, 15.81, 35.18], [1.06, 8.8, 33.77], [1.18, 11.04, 33.19], [3.0, 13.59, 32.95], [0.85, 16.17, 32.9], [3.12, 10.15, 32.39], [1.23, 11.38, 30.94], [1.57, 13.67, 30.28], [2.94, 16.32, 30.38], [3.16, 10.44, 30.18], [3.32, 12.66, 29.44]], "largest_force_eV_per_A": 0.059}, "notes_on_the_results": {"warnings": ["The comparison with measurements had no search of the whole zone, and took every spin–orbit shift from r²SCAN, so it doesn't test how the edges of Bi₂O₂Se are found here."]}, "run_times": ["structure search with the learned potential PET-MAD and D3 (144 atoms): 235 s on 16 vCPUs (Intel Xeon).", "r²SCAN+rVV10 potentials and edges of a bulk crystal in our DFT code, 2 runs (4 to 5 atoms): 5 to 10 s each on 16 vCPUs (AMD EPYC).", "HSE06 band edges of a bulk crystal in our DFT code, 2 runs (4 to 5 atoms): 6 to 7 s each on 16 vCPUs (AMD EPYC).", "r²SCAN+rVV10 relaxation of a slab in our DFT code, 3 runs (64 to 144 atoms): 54 to 326 s each on 16 vCPUs (AMD EPYC).", "r²SCAN+rVV10 single point of a slab in our DFT code, 3 runs (64 to 144 atoms): 61 to 282 s each on 16 vCPUs (AMD EPYC).", "HSE06 band edges of NaInSe₂, at listed points and over the zone, in our DFT code (4 atoms): 18 s on 16 vCPUs (AMD EPYC).", "HSE06 band edges of Bi₂O₂Se, at listed points and over the zone, in our DFT code (5 atoms): 14 s on 16 vCPUs (AMD EPYC).", "HSE06 band edges of Bi₂O₂Se over the zone, without and with spin–orbit coupling, each started from r²SCAN, in our DFT code (5 atoms): 34 s on 16 vCPUs (Intel Xeon)."]}